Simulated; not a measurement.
{"reaction": "RhCl(CO)2 + SiH2Cl2 → RhH(SiHCl2)Cl(CO)2", "what": "Oxidative addition in the gas: the metal inserts into the Si–H bond of SiH2Cl2.", "about": "One reaction of two uncharged molecules in the gas. The first is a precursor for atomic layer or chemical vapour deposition, a fragment of one or the product of its earlier exchanges, and the other a co-reactant, etchant, by-product or radical that it may meet. Such reactions run where doses overlap, and are only analogues of those on a surface. The reaction was listed by rule, so the same pair may react faster in another way, and its molecules may never have been made. Each is taken as a monomer, though some, such as BH3 and many of Al's, dimerise. Formulas show which atoms are joined, and no multiple bonds.", "method": {"program": "PySCF 2.15.1, in Gaussian basis sets with density fitting. Elements beyond Kr have scalar-relativistic core potentials, and lighter ones no relativity.", "search": "The learned potential OrbMol-v2 searched each molecule's shapes, conformers and spins. It sought the path from random guesses with the bonds half made, and by drawing the free molecules together, and followed each saddle down on both sides. Isomers of one complex are taken to interconvert freely.", "structures": "The lowest few forms of each molecule and the lowest path's saddles were relaxed in ωB97X-D3(BJ), in def2-TZVP with def2-SVP on C and H. So were that path's intermediates, and the reactants' complex and the deepest one where the potential binds them by over 34 kJ/mol, in one whole spin. That functional also gave the harmonic vibrations (by finite differences), the dipoles, the Mayer bond orders and the Hirshfeld charges, whose free atoms are spherical, spin-restricted Hartree–Fock ones.", "energies": "Single points on those structures in def2-TZVPD, with no counterpoise correction. ωB97M-V is the main method, and each molecule has the spin that is lowest in it. Open shells are unrestricted, and so is a singlet saddle, pair's complex or molecule with a partly filled d shell, where ωB97X-D3(BJ) finds that lower. Those states were tested for stability only in that functional, from which the others start. The d⁰ molecules of Cr, Ru and Os were tested too, unless a doubt says otherwise, but are taken as open shells only where all four functionals prefer that by 8 kJ/mol or more, since exact exchange favours it. Other singlet molecules are restricted and untested. r²SCAN has no exact exchange, and usually puts barriers too low. Spin–orbit coupling is left out, but for the levels of free O, OH and halogen atoms, which are from separate first-order PBE0 runs in our DFT code.", "CCSD(T)": "On restricted Hartree–Fock orbitals with a frozen core, in def2-TZVPP, plus MP2's change on going to def2-QZVPP. It isn't extrapolated to a complete basis. Transition metals' outer s and p shells, and the d shells of Ga to Br and In to I, are correlated in these valence bases with no counterpoise correction, which overbinds their saddles and complexes (by up to 26 kJ/mol, or 39%, in a few tests in MP2).", "thermal_terms": "Ideal gases at 1 bar, of rigid rotors with unscaled harmonic vibrations, each in one conformer. The entropy of modes under about 100 cm⁻¹ is damped by Grimme's formula. All the methods share these terms.", "rates": "Transition-state theory from the free reactants over each saddle, with Eckart's tunnelling. That is in series with their meeting, as hard spheres 5 Å across, and with the products' parting, by detailed balance with such a meeting (or for a single product, with its falling apart at kT/h). They're forward rates, in the limit of high pressure, with any complex in a steady state. An error of 10 kJ/mol changes one eightfold at 300 °C. The shared entropies' error can be tenfold too, and isn't in the spread."}, "known_errors": ["Against measurements on small molecules, ωB97M-V missed three of our five marks. Its reaction enthalpies are off by 7 kJ/mol on average (8%) in 27 cases with no transition metal, which passed, and by 20 (24%) in 14 with one, which missed. Its 16 rates of abstraction are off threefold on average, which passed. Its 12 other rates are off twentyfold, and their changes between like cases by 106%, which missed. The worst are its only two of transition metals: Ti(NMe2)4 with NH3 is ten million times too slow, for no known reason, and Fe(CO)4 with H2, which changes spin, 20,000 times too fast. Its 20 activation energies are off by 7 kJ/mol (42%), which missed. In that order CCSD(T), which lacks that Ti case, is off by 6%, 16%, elevenfold, eightfold and 21%. Four more cases have no calculated rate. Nearly all the rates are of silanes and germanes, and none is of Mo, W, Ru, Rh or Ir, nor of an exchange between centres, a silylation, an addition to an oxo or a transfer of O.", "In 47 random cases with a rate, most of them small, a separate search from other random starts gave one over ten times higher in 1 (2%), by 300,000 times, and over ten times lower in 2.", "DFT refines only the potential's lowest saddle for a stage, unless that fails. "], "molecules": {"RhCl(CO)2": {"spin": "singlet", "charges_e": ["Rh +0.27"], "dipole_D": 3.4, "symmetry_number": 1}, "SiH2Cl2": {"spin": "singlet", "reacting_bonds": ["Si–H 1.47 Å, order 0.94"], "charges_e": ["Si +0.35"], "dipole_D": 1.23, "symmetry_number": 2}, "RhH(SiHCl2)Cl(CO)2": {"spin": "singlet", "reacting_bonds": ["Rh–Si 2.27 Å, order 0.99", "Rh–H 1.57 Å, order 0.75"], "charges_e": ["Rh +0.19"], "dipole_D": 3.25, "symmetry_number": 1}}, "the_parted_bond_in_the_product": "Si–H 2.03 Å, order 0.20", "reaction_enthalpy_at_298_K_kJ_mol": {"ωB97M-V": -96.2, "PW6B95-D3(BJ)": -83.3, "PBE0-D3(BJ)": -89.8, "r²SCAN-D4": -90.7, "CCSD(T)": -95.7, "range": "12.9 kJ/mol, 14% of their mean size", "signs": "agree"}, "of_which_zero_point_kJ_mol": 2.9, "reaction_entropy_at_298_K_J_mol_K": -167.1, "ωB97M-V_reaction_free_energy_at_1_bar_kJ_mol": {"100 °C": -32.8, "200 °C": -14.9, "300 °C": 2.9, "400 °C": 20.7}, "paths": [{"whole_spin": "singlet", "tries": 64, "path": "The lowest found. A lower one may exist.", "stages": [{"no_barrier": "On the potential the free reactants can fall together into the product with no barrier. ωB97X-D3(BJ) single points at 19 places on that approach, from +2 to -108 kJ/mol over those molecules in their lowest spins, show none over 4 kJ/mol, though one between two of them wouldn't show, and that functional and basis tend to bind more than ωB97M-V does."}], "lowest_complexes_found": [{"what": "the reactants' complex", "enthalpy_over_the_free_reactants_at_298_K_kJ_mol": {"ωB97M-V": -77.4, "PW6B95-D3(BJ)": -73.3, "PBE0-D3(BJ)": -74.5, "r²SCAN-D4": -70.7, "range": "6.7 kJ/mol, 9% of their mean size", "signs": "agree"}, "entropy_at_298_K_J_mol_K": -169.6, "parting": ["Si–H 1.46 Å, order 0.95"], "forming": ["Rh–Si 3.61 Å, order 0.00", "Rh–H 3.97 Å, order 0.00"], "other_bonds_between_the_two": ["Rh–Cl 2.43 Å, order 0.40", "Cl–Si 2.85 Å, order 0.23"], "charge_on_the_first_reactants_atoms_e": -0.07}]}], "rates": {"no_saddle": "The methods enter only by the reaction's free energy, so their agreement says nothing of the rate's error.", "°C": [100, 200, 300, 400], "log10_rate_constant_cm3_per_molecule_and_s": {"ωB97M-V": [-9.6, -9.5, -9.5, -9.4], "PW6B95-D3(BJ)": [-9.6, -9.5, -9.5, -9.5], "PBE0-D3(BJ)": [-9.6, -9.5, -9.5, -9.5], "r²SCAN-D4": [-9.6, -9.5, -9.5, -9.5], "CCSD(T)": [-9.6, -9.5, -9.5, -9.4], "range": [0.0, 0.0, 0.0, 0.1]}, "ωB97M-V_log10_chance_per_collision": [0.0, 0.0, 0.0, 0.0], "ωB97M-V_limited_at_300_°C_by": "the reactants' meeting, so this is only a ceiling, and the need to line up can make the real rate far lower"}, "doubts": ["A single product has to lose its energy in collisions, so at a reactor's low pressure the rate can be far lower, or the product may fall apart in another way."], "run_times": ["search over shapes, conformers and spins, with the learned potential OrbMol-v2, 3 runs (5 to 11 atoms): 13 to 53 s each on 4 vCPUs (AMD EPYC, Intel Xeon).", "ωB97X-D3(BJ) relaxations and vibrations, and single points in four functionals, in PySCF (6 atoms): 1,873 s on 16 vCPUs (AMD EPYC).", "ωB97X-D3(BJ) relaxations and vibrations, and single points in four functionals, in PySCF (5 atoms): 66 s on 4 vCPUs (AMD EPYC).", "ωB97X-D3(BJ) relaxations and vibrations, and single points in four functionals, in PySCF (11 atoms): 3,220 s on 8 vCPUs (AMD EPYC).", "search for a reaction's path, with the learned potential OrbMol-v2 (11 atoms): 294 s on 16 vCPUs (AMD EPYC).", "ωB97X-D3(BJ) single points along a path, in PySCF (11 atoms): 882 s on 8 vCPUs (AMD EPYC).", "ωB97X-D3(BJ) relaxation of a complex, its vibrations, and single points in four functionals, in PySCF (11 atoms): 1,080 s on 8 vCPUs (AMD EPYC).", "CCSD(T) in a triple-zeta basis, and MP2 in that and a quadruple-zeta one, in PySCF (6 atoms): 564 s on 8 vCPUs (AMD EPYC).", "CCSD(T) in a triple-zeta basis, and MP2 in that and a quadruple-zeta one, in PySCF (5 atoms): 63 s on 4 vCPUs (AMD EPYC).", "CCSD(T) in a triple-zeta basis, and MP2 in that and a quadruple-zeta one, in PySCF (11 atoms): 3,654 s on 32 vCPUs (AMD EPYC)."]}